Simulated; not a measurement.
{"series": "Ideal strengths of fcc Ru", "what_changes": "the load", "about": "These values are gathered from the members' own records, and the series may have further members that aren't given here. A pair of members is compared in the methods that have both. The methods disagree on it if two put it in opposite orders, each by more than any stated margin, and it's otherwise too close to tell if one is within that margin. Signs are counted likewise. A percentage is null where the mean size is within the margin. Agreement between methods doesn't show that they're right.", "quantities": [{"quantity": "the peak stress, in GPa", "methods_and_checks": [{"for": ["tension along [1 0 0]", "tension along [1 1 0]", "tension along [1 1 1]", "tension along [2 1 0]", "tension along [2 1 1]", "tension along [2 2 1]"], "about": "The ideal strength is the first peak of the true stress against the engineering strain, along a path that keeps the cell's periodicity and the symmetry that the load leaves. It is an upper bound for a crystal with no defects, and real ones usually fail far below it. Each functional followed its own path in VASP 6.6.1 (a patched build). On the cases calculated so far, the main method missed its check against published measurements, most of them taken from abstracts or at second hand: the limit in tension should be at least the strength of the best whiskers, nanowires and sheets, and was 2.4 times that at the median of 31 axes. But it was over 10% below in 5, mostly fcc metals along [1 1 0], whose measurements are themselves doubtful. Over all, the order was right in 84% of the pairs whose measurements differ by over 30%."}, {"for": ["compression along [1 0 0]", "compression along [1 1 0]", "compression along [1 1 1]", "uniaxial strain normal to (1 0 0)", "uniaxial strain normal to (1 1 0)", "uniaxial strain normal to (1 1 1)", "biaxial tension in (1 0 0)", "biaxial tension in (1 1 0)", "biaxial tension in (1 1 1)", "hydrostatic tension"], "about": "The ideal strength is the first peak of the true stress against the engineering strain, along a path that keeps the cell's periodicity and the symmetry that the load leaves. It is an upper bound for a crystal with no defects, and real ones usually fail far below it. Each functional followed its own path in VASP 6.6.1 (a patched build). Values of this sort haven't been checked against measurements."}, {"for": ["shear on (0 0 1) along [1 0 0]", "shear on (0 0 1) along [1 1 0]", "shear on (1 1 0) along [0 0 1]", "shear on (1 1 0) along [1 -1 0]", "shear on (1 1 1) along [-1 -1 2]", "shear on (1 1 1) along [1 -1 0]", "shear on (1 1 1) along [1 1 -2]"], "about": "The ideal strength is the first peak of the true stress against the engineering strain, along a path that keeps the cell's periodicity and the symmetry that the load leaves. It is an upper bound for a crystal with no defects, and real ones usually fail far below it. Each functional followed its own path in VASP 6.6.1 (a patched build). On the cases calculated so far, the main method missed its check against published measurements, most of them taken from abstracts or at second hand: a crystal's lowest limit in shear differed from the stress at an indenter's first pop-in by 38% (1.9 GPa) at the median of 22 crystals, and was the higher in 12, and the order was right in 83% of the pairs whose measurements differ by over 30%."}], "members": [{"member": "tension along [1 0 0]", "note": "In r²SCAN the path becomes unstable at about 6.9% strain and 22.6 GPa, which is 46% of its highest stress, by a soft phonon at q = (0, 1, 0). Beyond that the crystal would leave this path. It may fail there, or turn into a less symmetric form that carries more, which wasn't followed.", "r2SCAN": 49.3, "PBEsol": 51.6, "RPBE": 44.0}, {"member": "tension along [1 1 0]", "note": "In r²SCAN the path becomes unstable at about 4.8% strain and 20.3 GPa, which is 51% of its highest stress, by a soft phonon at q = (1, 0, 0). Beyond that the crystal would leave this path. It may fail there, or turn into a less symmetric form that carries more, which wasn't followed.", "r2SCAN": 39.9, "PBEsol": 40.9, "RPBE": 35.1}, {"member": "tension along [1 1 1]", "note": "In r²SCAN the path becomes unstable at about 3.3% strain and 18.0 GPa, which is 35% of its highest stress, by a soft phonon at q = (1, 0, 0). Beyond that the crystal would leave this path. It may fail there, or turn into a less symmetric form that carries more, which wasn't followed.", "r2SCAN": 52.0, "PBEsol": 54.5, "RPBE": 46.0}, {"member": "tension along [2 1 0]", "note": "In r²SCAN the path becomes unstable at about 5.5% strain and 20.6 GPa, which is 50% of its highest stress, by a soft phonon at q = (0, 1, 0). Beyond that the crystal would leave this path. It may fail there, or turn into a less symmetric form that carries more, which wasn't followed.", "r2SCAN": 41.4, "PBEsol": 42.6, "RPBE": 36.6}, {"member": "tension along [2 1 1]", "note": "In r²SCAN the path becomes unstable at about 5.0% strain and 22.0 GPa, which is 46% of its highest stress, by a soft phonon at q = (0, 1, 0). Beyond that the crystal would leave this path. It may fail there, or turn into a less symmetric form that carries more, which wasn't followed.", "r2SCAN": 47.6, "PBEsol": 49.1, "RPBE": 42.0}, {"member": "tension along [2 2 1]", "note": "In r²SCAN the path becomes unstable at about 4.4% strain and 20.9 GPa, which is 48% of its highest stress, by a soft phonon at q = (1, 0, 0). Beyond that the crystal would leave this path. It may fail there, or turn into a less symmetric form that carries more, which wasn't followed.", "r2SCAN": 43.4, "PBEsol": 44.5, "RPBE": 38.2}, {"member": "compression along [1 0 0]", "note": "In r²SCAN the path becomes unstable at about 8.3% strain and 33.7 GPa, which is 69% of its highest stress, by a soft phonon at q = (0.5, 0.5, -0.5). Beyond that the crystal would leave this path. It may fail there, or turn into a less symmetric form that carries more, which wasn't followed. At the highest stress, r²SCAN has a state with moments of up to 0.35 μB that is 2.0 meV an atom lower. On the same structure its stress is about 39.8 GPa, against 48.9 without spin.", "r2SCAN": 48.9, "PBEsol": 50.4, "RPBE": 44.4}, {"member": "compression along [1 1 0]", "note": "In r²SCAN the path becomes unstable at about 7.5% strain and 52.5 GPa, which is 46% of its highest stress, by a soft phonon at q = (0.5, 0.5, -0.5). Beyond that the crystal would leave this path. It may fail there, or turn into a less symmetric form that carries more, which wasn't followed. In PBEsol there is no peak. The stress hadn't clearly fallen at a strain of 30.0%, where the path was ended. Its highest was 395.1 GPa. In RPBE there is no peak. The stress hadn't clearly fallen at a strain of 30.0%, where the path was ended. Its highest was 335.1 GPa. In PBEsol the structure changes abruptly, or the stress dips, just past 15.5% strain and 123.1 GPa, so its highest stress may be another form's. In RPBE the structure changes abruptly, or the stress dips, just past 15.0% strain and 105.6 GPa, so its highest stress may be another form's.", "r2SCAN": 114.5}, {"member": "compression along [1 1 1]", "note": "In r²SCAN the path becomes unstable at about 5.2% strain and 37.5 GPa, which is 38% of its highest stress, by a soft phonon at q = (1, 0, 0). Beyond that the crystal would leave this path. It may fail there, or turn into a less symmetric form that carries more, which wasn't followed.", "r2SCAN": 97.7, "PBEsol": 100.9, "RPBE": 88.1}, {"member": "shear on (0 0 1) along [1 0 0]", "note": "In r²SCAN the path becomes unstable at about 5.7% strain and 14.5 GPa, which is 38% of its highest stress, by a soft phonon at q = (1, 0, 0). Beyond that the crystal would leave this path. It may fail there, or turn into a less symmetric form that carries more, which wasn't followed.", "r2SCAN": 38.3, "PBEsol": 39.4, "RPBE": 33.8}, {"member": "shear on (0 0 1) along [1 1 0]", "note": "In r²SCAN the path becomes unstable at about 5.8% strain and 14.7 GPa, which is 40% of its highest stress, by a soft phonon at q = (0, 0, 1). Beyond that the crystal would leave this path. It may fail there, or turn into a less symmetric form that carries more, which wasn't followed.", "r2SCAN": 36.8, "PBEsol": 38.0, "RPBE": 32.8}, {"member": "shear on (1 1 0) along [0 0 1]", "note": "In r²SCAN the path becomes unstable at about 5.4% strain and 13.8 GPa, which is 31% of its highest stress, by a soft phonon at q = (0, 0, 1). Beyond that the crystal would leave this path. It may fail there, or turn into a less symmetric form that carries more, which wasn't followed.", "r2SCAN": 44.6, "PBEsol": 46.9, "RPBE": 39.8}, {"member": "shear on (1 1 0) along [1 -1 0]", "note": "In r²SCAN the path becomes unstable at about 11.1% strain and 15.3 GPa, which is 53% of its highest stress, by a soft phonon at q = (0, 0, 1). Beyond that the crystal would leave this path. It may fail there, or turn into a less symmetric form that carries more, which wasn't followed.", "r2SCAN": 28.9, "PBEsol": 29.9, "RPBE": 26.0}, {"member": "shear on (1 1 1) along [-1 -1 2]", "note": "In r²SCAN the path becomes unstable at about 10.4% strain and 17.4 GPa, which is 53% of its highest stress, by a soft phonon at q = (1, 0, 0). Beyond that the crystal would leave this path. It may fail there, or turn into a less symmetric form that carries more, which wasn't followed.", "r2SCAN": 32.7, "PBEsol": 33.9, "RPBE": 29.4}, {"member": "shear on (1 1 1) along [1 -1 0]", "note": "In r²SCAN the path becomes unstable at about 9.4% strain and 14.7 GPa, which is 55% of its highest stress, by a soft phonon at q = (0, 0, 1). Beyond that the crystal would leave this path. It may fail there, or turn into a less symmetric form that carries more, which wasn't followed.", "r2SCAN": 26.6, "PBEsol": 27.4, "RPBE": 23.8}, {"member": "shear on (1 1 1) along [1 1 -2]", "note": "In r²SCAN the path becomes unstable at about 9.6% strain and 14.3 GPa, which is 60% of its highest stress, by a soft phonon at q = (0.5, 0.5, 0.5). Beyond that the crystal would leave this path. It may fail there, or turn into a less symmetric form that carries more, which wasn't followed.", "r2SCAN": 23.9, "PBEsol": 24.6, "RPBE": 21.4}, {"member": "uniaxial strain normal to (1 0 0)", "note": "In r²SCAN the path becomes unstable at about 7.3% strain and 29.3 GPa, which is 52% of its highest stress, by a soft phonon at q = (0, 1, 0). Beyond that the crystal would leave this path. It may fail there, or turn into a less symmetric form that carries more, which wasn't followed. At the highest stress, r²SCAN has a state with moments of up to 1.8 μB that is 48.3 meV an atom lower. On the same structure its stress is about 27.7 GPa, against 56.8 without spin.", "r2SCAN": 56.8, "PBEsol": 59.1, "RPBE": 49.7}, {"member": "uniaxial strain normal to (1 1 0)", "note": "In r²SCAN the path becomes unstable at about 4.4% strain and 22.5 GPa, which is 42% of its highest stress, by a soft phonon at q = (1, 0, 0). Beyond that the crystal would leave this path. It may fail there, or turn into a less symmetric form that carries more, which wasn't followed. At the highest stress, r²SCAN has a state with moments of up to 0.97 μB that is 60.4 meV an atom lower. On the same structure its stress is about 34.6 GPa, against 53.7 without spin.", "r2SCAN": 53.7, "PBEsol": 55.3, "RPBE": 46.6}, {"member": "uniaxial strain normal to (1 1 1)", "note": "In r²SCAN the path becomes unstable at about 3.1% strain and 18.5 GPa, which is 34% of its highest stress, by a soft phonon at q = (1, 0, 0). Beyond that the crystal would leave this path. It may fail there, or turn into a less symmetric form that carries more, which wasn't followed. At the highest stress, r²SCAN has a state with moments of up to 0.39 μB that is 2.3 meV an atom lower. On the same structure its stress is about 52.4 GPa, against 54.3 without spin.", "r2SCAN": 54.3, "PBEsol": 56.7, "RPBE": 47.7}, {"member": "biaxial tension in (1 0 0)", "note": "In r²SCAN the path becomes unstable at about 5.3% strain and 22.9 GPa, which is 65% of its highest stress, by a soft phonon at q = (0, 1, 0). Beyond that the crystal would leave this path. It may fail there, or turn into a less symmetric form that carries more, which wasn't followed. At the highest stress, r²SCAN has a state with moments of up to 0.54 μB that is 23.4 meV an atom lower. On the same structure its stress is about 26.2 GPa, against 35.0 without spin.", "r2SCAN": 35.0, "PBEsol": 36.1, "RPBE": 31.2}, {"member": "biaxial tension in (1 1 0)", "note": "In r²SCAN the path becomes unstable at about 3.0% strain and 18.0 GPa, which is 40% of its highest stress, by a soft phonon at q = (1, 0, 0). Beyond that the crystal would leave this path. It may fail there, or turn into a less symmetric form that carries more, which wasn't followed.", "r2SCAN": 45.2, "PBEsol": 47.5, "RPBE": 40.0}, {"member": "biaxial tension in (1 1 1)", "note": "In r²SCAN the path becomes unstable at about 2.1% strain and 14.1 GPa, which is 32% of its highest stress, by a soft phonon at q = (1, 0, 0). Beyond that the crystal would leave this path. It may fail there, or turn into a less symmetric form that carries more, which wasn't followed. At the highest stress, r²SCAN has a state with moments of up to 1.31 μB that is 54.1 meV an atom lower. On the same structure its stress is about 23.0 GPa, against 44.3 without spin.", "r2SCAN": 44.3, "PBEsol": 45.9, "RPBE": 39.1}, {"member": "hydrostatic tension", "note": "In r²SCAN the path becomes unstable at about 2.7% strain and 21.2 GPa, which is 43% of its highest stress, by a soft phonon at q = (1, 0, 0). Beyond that the crystal would leave this path. It may fail there, or turn into a less symmetric form that carries more, which wasn't followed. At the highest stress, r²SCAN has a state with moments of up to 1.04 μB that is 83.5 meV an atom lower. On the same structure its stress is about 43.3 GPa, against 48.8 without spin.", "r2SCAN": 48.8, "PBEsol": 50.3, "RPBE": 41.8}], "agreement": {"margin": 0.2, "all methods": {"on_each_member's_sign": {"agree": 22, "disagree": 0}, "on_each_pair's_order": {"agree": 227, "disagree": 1, "too_close_to_tell": 3}}, "PBEsol against r2SCAN": {"on_each_member's_sign": {"agree": 22, "disagree": 0}, "on_each_pair's_order": {"agree": 230, "disagree": 0, "too_close_to_tell": 1}, "mean_difference": 1.61, "mean_absolute_difference_as_percent_of_the_mean_size": 3.6, "mean_absolute_difference_in_changes_between_members_as_percent_of_their_mean_size": 5.1}, "RPBE against r2SCAN": {"on_each_member's_sign": {"agree": 22, "disagree": 0}, "on_each_pair's_order": {"agree": 227, "disagree": 1, "too_close_to_tell": 3}, "mean_difference": -5.12, "mean_absolute_difference_as_percent_of_the_mean_size": 11.4, "mean_absolute_difference_in_changes_between_members_as_percent_of_their_mean_size": 12.7}}}, {"quantity": "the strain at the peak, in per cent", "methods_and_checks": [{"for": ["tension along [1 0 0]", "tension along [1 1 0]", "tension along [1 1 1]", "tension along [2 1 0]", "tension along [2 1 1]", "tension along [2 2 1]"], "about": "The ideal strength is the first peak of the true stress against the engineering strain, along a path that keeps the cell's periodicity and the symmetry that the load leaves. It is an upper bound for a crystal with no defects, and real ones usually fail far below it. Each functional followed its own path in VASP 6.6.1 (a patched build). On the cases calculated so far, the main method missed its check against published measurements, most of them taken from abstracts or at second hand: the limit in tension should be at least the strength of the best whiskers, nanowires and sheets, and was 2.4 times that at the median of 31 axes. But it was over 10% below in 5, mostly fcc metals along [1 1 0], whose measurements are themselves doubtful. Over all, the order was right in 84% of the pairs whose measurements differ by over 30%."}, {"for": ["compression along [1 0 0]", "compression along [1 1 0]", "compression along [1 1 1]", "uniaxial strain normal to (1 0 0)", "uniaxial strain normal to (1 1 0)", "uniaxial strain normal to (1 1 1)", "biaxial tension in (1 0 0)", "biaxial tension in (1 1 0)", "biaxial tension in (1 1 1)", "hydrostatic tension"], "about": "The ideal strength is the first peak of the true stress against the engineering strain, along a path that keeps the cell's periodicity and the symmetry that the load leaves. It is an upper bound for a crystal with no defects, and real ones usually fail far below it. Each functional followed its own path in VASP 6.6.1 (a patched build). Values of this sort haven't been checked against measurements."}, {"for": ["shear on (0 0 1) along [1 0 0]", "shear on (0 0 1) along [1 1 0]", "shear on (1 1 0) along [0 0 1]", "shear on (1 1 0) along [1 -1 0]", "shear on (1 1 1) along [-1 -1 2]", "shear on (1 1 1) along [1 -1 0]", "shear on (1 1 1) along [1 1 -2]"], "about": "The ideal strength is the first peak of the true stress against the engineering strain, along a path that keeps the cell's periodicity and the symmetry that the load leaves. It is an upper bound for a crystal with no defects, and real ones usually fail far below it. Each functional followed its own path in VASP 6.6.1 (a patched build). On the cases calculated so far, the main method missed its check against published measurements, most of them taken from abstracts or at second hand: a crystal's lowest limit in shear differed from the stress at an indenter's first pop-in by 38% (1.9 GPa) at the median of 22 crystals, and was the higher in 12, and the order was right in 83% of the pairs whose measurements differ by over 30%."}], "members": [{"member": "tension along [1 0 0]", "note": "In r²SCAN the path becomes unstable at about 6.9% strain and 22.6 GPa, which is 46% of its highest stress, by a soft phonon at q = (0, 1, 0). Beyond that the crystal would leave this path. It may fail there, or turn into a less symmetric form that carries more, which wasn't followed.", "r2SCAN": 22.5, "PBEsol": 22.5, "RPBE": 22.5}, {"member": "tension along [1 1 0]", "note": "In r²SCAN the path becomes unstable at about 4.8% strain and 20.3 GPa, which is 51% of its highest stress, by a soft phonon at q = (1, 0, 0). Beyond that the crystal would leave this path. It may fail there, or turn into a less symmetric form that carries more, which wasn't followed.", "r2SCAN": 15.0, "PBEsol": 15.0, "RPBE": 15.0}, {"member": "tension along [1 1 1]", "note": "In r²SCAN the path becomes unstable at about 3.3% strain and 18.0 GPa, which is 35% of its highest stress, by a soft phonon at q = (1, 0, 0). Beyond that the crystal would leave this path. It may fail there, or turn into a less symmetric form that carries more, which wasn't followed.", "r2SCAN": 20.0, "PBEsol": 20.0, "RPBE": 20.0}, {"member": "tension along [2 1 0]", "note": "In r²SCAN the path becomes unstable at about 5.5% strain and 20.6 GPa, which is 50% of its highest stress, by a soft phonon at q = (0, 1, 0). Beyond that the crystal would leave this path. It may fail there, or turn into a less symmetric form that carries more, which wasn't followed.", "r2SCAN": 16.1, "PBEsol": 16.0, "RPBE": 16.0}, {"member": "tension along [2 1 1]", "note": "In r²SCAN the path becomes unstable at about 5.0% strain and 22.0 GPa, which is 46% of its highest stress, by a soft phonon at q = (0, 1, 0). Beyond that the crystal would leave this path. It may fail there, or turn into a less symmetric form that carries more, which wasn't followed.", "r2SCAN": 19.0, "PBEsol": 20.0, "RPBE": 20.0}, {"member": "tension along [2 2 1]", "note": "In r²SCAN the path becomes unstable at about 4.4% strain and 20.9 GPa, which is 48% of its highest stress, by a soft phonon at q = (1, 0, 0). Beyond that the crystal would leave this path. It may fail there, or turn into a less symmetric form that carries more, which wasn't followed.", "r2SCAN": 15.0, "PBEsol": 15.0, "RPBE": 15.0}, {"member": "compression along [1 0 0]", "note": "In r²SCAN the path becomes unstable at about 8.3% strain and 33.7 GPa, which is 69% of its highest stress, by a soft phonon at q = (0.5, 0.5, -0.5). Beyond that the crystal would leave this path. It may fail there, or turn into a less symmetric form that carries more, which wasn't followed. At the highest stress, r²SCAN has a state with moments of up to 0.35 μB that is 2.0 meV an atom lower. On the same structure its stress is about 39.8 GPa, against 48.9 without spin.", "r2SCAN": 14.5, "PBEsol": 15.0, "RPBE": 14.5}, {"member": "compression along [1 1 0]", "note": "In r²SCAN the path becomes unstable at about 7.5% strain and 52.5 GPa, which is 46% of its highest stress, by a soft phonon at q = (0.5, 0.5, -0.5). Beyond that the crystal would leave this path. It may fail there, or turn into a less symmetric form that carries more, which wasn't followed. In PBEsol there is no peak. The stress hadn't clearly fallen at a strain of 30.0%, where the path was ended. Its highest was 395.1 GPa. In RPBE there is no peak. The stress hadn't clearly fallen at a strain of 30.0%, where the path was ended. Its highest was 335.1 GPa. In PBEsol the structure changes abruptly, or the stress dips, just past 15.5% strain and 123.1 GPa, so its highest stress may be another form's. In RPBE the structure changes abruptly, or the stress dips, just past 15.0% strain and 105.6 GPa, so its highest stress may be another form's.", "r2SCAN": 14.7}, {"member": "compression along [1 1 1]", "note": "In r²SCAN the path becomes unstable at about 5.2% strain and 37.5 GPa, which is 38% of its highest stress, by a soft phonon at q = (1, 0, 0). Beyond that the crystal would leave this path. It may fail there, or turn into a less symmetric form that carries more, which wasn't followed.", "r2SCAN": 14.0, "PBEsol": 14.6, "RPBE": 14.0}, {"member": "shear on (0 0 1) along [1 0 0]", "note": "In r²SCAN the path becomes unstable at about 5.7% strain and 14.5 GPa, which is 38% of its highest stress, by a soft phonon at q = (1, 0, 0). Beyond that the crystal would leave this path. It may fail there, or turn into a less symmetric form that carries more, which wasn't followed.", "r2SCAN": 21.9, "PBEsol": 21.9, "RPBE": 21.0}, {"member": "shear on (0 0 1) along [1 1 0]", "note": "In r²SCAN the path becomes unstable at about 5.8% strain and 14.7 GPa, which is 40% of its highest stress, by a soft phonon at q = (0, 0, 1). Beyond that the crystal would leave this path. It may fail there, or turn into a less symmetric form that carries more, which wasn't followed.", "r2SCAN": 21.0, "PBEsol": 21.0, "RPBE": 21.0}, {"member": "shear on (1 1 0) along [0 0 1]", "note": "In r²SCAN the path becomes unstable at about 5.4% strain and 13.8 GPa, which is 31% of its highest stress, by a soft phonon at q = (0, 0, 1). Beyond that the crystal would leave this path. It may fail there, or turn into a less symmetric form that carries more, which wasn't followed.", "r2SCAN": 28.0, "PBEsol": 28.0, "RPBE": 28.0}, {"member": "shear on (1 1 0) along [1 -1 0]", "note": "In r²SCAN the path becomes unstable at about 11.1% strain and 15.3 GPa, which is 53% of its highest stress, by a soft phonon at q = (0, 0, 1). Beyond that the crystal would leave this path. It may fail there, or turn into a less symmetric form that carries more, which wasn't followed.", "r2SCAN": 26.4, "PBEsol": 26.3, "RPBE": 26.3}, {"member": "shear on (1 1 1) along [-1 -1 2]", "note": "In r²SCAN the path becomes unstable at about 10.4% strain and 17.4 GPa, which is 53% of its highest stress, by a soft phonon at q = (1, 0, 0). Beyond that the crystal would leave this path. It may fail there, or turn into a less symmetric form that carries more, which wasn't followed.", "r2SCAN": 24.5, "PBEsol": 24.5, "RPBE": 24.5}, {"member": "shear on (1 1 1) along [1 -1 0]", "note": "In r²SCAN the path becomes unstable at about 9.4% strain and 14.7 GPa, which is 55% of its highest stress, by a soft phonon at q = (0, 0, 1). Beyond that the crystal would leave this path. It may fail there, or turn into a less symmetric form that carries more, which wasn't followed.", "r2SCAN": 21.0, "PBEsol": 21.0, "RPBE": 21.0}, {"member": "shear on (1 1 1) along [1 1 -2]", "note": "In r²SCAN the path becomes unstable at about 9.6% strain and 14.3 GPa, which is 60% of its highest stress, by a soft phonon at q = (0.5, 0.5, 0.5). Beyond that the crystal would leave this path. It may fail there, or turn into a less symmetric form that carries more, which wasn't followed.", "r2SCAN": 21.0, "PBEsol": 21.0, "RPBE": 21.0}, {"member": "uniaxial strain normal to (1 0 0)", "note": "In r²SCAN the path becomes unstable at about 7.3% strain and 29.3 GPa, which is 52% of its highest stress, by a soft phonon at q = (0, 1, 0). Beyond that the crystal would leave this path. It may fail there, or turn into a less symmetric form that carries more, which wasn't followed. At the highest stress, r²SCAN has a state with moments of up to 1.8 μB that is 48.3 meV an atom lower. On the same structure its stress is about 27.7 GPa, against 56.8 without spin.", "r2SCAN": 27.0, "PBEsol": 27.0, "RPBE": 24.0}, {"member": "uniaxial strain normal to (1 1 0)", "note": "In r²SCAN the path becomes unstable at about 4.4% strain and 22.5 GPa, which is 42% of its highest stress, by a soft phonon at q = (1, 0, 0). Beyond that the crystal would leave this path. It may fail there, or turn into a less symmetric form that carries more, which wasn't followed. At the highest stress, r²SCAN has a state with moments of up to 0.97 μB that is 60.4 meV an atom lower. On the same structure its stress is about 34.6 GPa, against 53.7 without spin.", "r2SCAN": 21.0, "PBEsol": 21.0, "RPBE": 21.0}, {"member": "uniaxial strain normal to (1 1 1)", "note": "In r²SCAN the path becomes unstable at about 3.1% strain and 18.5 GPa, which is 34% of its highest stress, by a soft phonon at q = (1, 0, 0). Beyond that the crystal would leave this path. It may fail there, or turn into a less symmetric form that carries more, which wasn't followed. At the highest stress, r²SCAN has a state with moments of up to 0.39 μB that is 2.3 meV an atom lower. On the same structure its stress is about 52.4 GPa, against 54.3 without spin.", "r2SCAN": 18.0, "PBEsol": 21.0, "RPBE": 18.0}, {"member": "biaxial tension in (1 0 0)", "note": "In r²SCAN the path becomes unstable at about 5.3% strain and 22.9 GPa, which is 65% of its highest stress, by a soft phonon at q = (0, 1, 0). Beyond that the crystal would leave this path. It may fail there, or turn into a less symmetric form that carries more, which wasn't followed. At the highest stress, r²SCAN has a state with moments of up to 0.54 μB that is 23.4 meV an atom lower. On the same structure its stress is about 26.2 GPa, against 35.0 without spin.", "r2SCAN": 11.3, "PBEsol": 11.3, "RPBE": 11.4}, {"member": "biaxial tension in (1 1 0)", "note": "In r²SCAN the path becomes unstable at about 3.0% strain and 18.0 GPa, which is 40% of its highest stress, by a soft phonon at q = (1, 0, 0). Beyond that the crystal would leave this path. It may fail there, or turn into a less symmetric form that carries more, which wasn't followed.", "r2SCAN": 14.0, "PBEsol": 14.0, "RPBE": 14.0}, {"member": "biaxial tension in (1 1 1)", "note": "In r²SCAN the path becomes unstable at about 2.1% strain and 14.1 GPa, which is 32% of its highest stress, by a soft phonon at q = (1, 0, 0). Beyond that the crystal would leave this path. It may fail there, or turn into a less symmetric form that carries more, which wasn't followed. At the highest stress, r²SCAN has a state with moments of up to 1.31 μB that is 54.1 meV an atom lower. On the same structure its stress is about 23.0 GPa, against 44.3 without spin.", "r2SCAN": 14.0, "PBEsol": 14.0, "RPBE": 14.0}, {"member": "hydrostatic tension", "note": "In r²SCAN the path becomes unstable at about 2.7% strain and 21.2 GPa, which is 43% of its highest stress, by a soft phonon at q = (1, 0, 0). Beyond that the crystal would leave this path. It may fail there, or turn into a less symmetric form that carries more, which wasn't followed. At the highest stress, r²SCAN has a state with moments of up to 1.04 μB that is 83.5 meV an atom lower. On the same structure its stress is about 43.3 GPa, against 48.8 without spin.", "r2SCAN": 14.0, "PBEsol": 14.0, "RPBE": 14.0}], "agreement": {"margin": 2.0, "all methods": {"on_each_member's_sign": {"agree": 22, "disagree": 0}, "on_each_pair's_order": {"agree": 161, "disagree": 0, "too_close_to_tell": 70}}, "PBEsol against r2SCAN": {"on_each_member's_sign": {"agree": 22, "disagree": 0}, "on_each_pair's_order": {"agree": 163, "disagree": 0, "too_close_to_tell": 68}, "mean_difference": 0.223, "mean_absolute_difference_as_percent_of_the_mean_size": 1.3, "mean_absolute_difference_in_changes_between_members_as_percent_of_their_mean_size": 8.0}, "RPBE against r2SCAN": {"on_each_member's_sign": {"agree": 22, "disagree": 0}, "on_each_pair's_order": {"agree": 167, "disagree": 0, "too_close_to_tell": 64}, "mean_difference": -0.136, "mean_absolute_difference_as_percent_of_the_mean_size": 1.2, "mean_absolute_difference_in_changes_between_members_as_percent_of_their_mean_size": 8.2}}}]}